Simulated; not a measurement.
{"formula": "FrLaNb2O7", "space_group": "P4/mmm", "property": "Bader charges", "method": {"name": "r²SCAN, with Bader's analysis of the density", "program": "our DFT code", "known_error": "In our tests on over 100 crystals, our DFT code's and VASP's mean charges of an element differed by 0.01 e in the median, and by about 0.3 e at most, in perchlorates, where our DFT code's match a calculation with all the electrons."}, "notes": ["Sites are numbered by element in the order of the structure's list, and are given only where an element's atoms differ by 0.05 e or more.", "A Bader charge is not an oxidation state: in a salt it's usually smaller, and in an alloy it also counts how the atoms share the space.", "Our own script averages the atoms' charges, and gives any maximum of the density on a bond between two like atoms of a non-metal or metalloid to those atoms.", "The values leave out spin–orbit coupling.", "The remaining notes are on the crystal's structure and ground state.", "Nearly all the compounds of Fr from which the hull is built are copies of like elements' compounds, so a missing competing phase is likelier than usual.", "The gap in r²SCAN is typically 20 to 30% too narrow, by our tests."], "structure": {"cell": {"a": 3.912, "c": 11.456}, "sites": [["Fr", "1a", 0, 0, 0], ["La", "1b", 0, 0, 0.5], ["Nb", "2h", 0.5, 0.5, 0.303], ["O", "1d", 0.5, 0.5, 0.5], ["O", "2h", 0.5, 0.5, 0.1482], ["O", "4i", 0, 0.5, 0.3392]], "relaxed_in": "r²SCAN", "starting_structure": "a guess, made by putting other elements into another crystal's structure, with its cell estimated from like compounds, by learned potentials and a fit to DFT's volumes"}, "values": {"mean_charges_e": {"Fr": 0.91, "La": 2.2, "Nb": 2.84, "O": -1.26}, "charges_of_unlike_sites_e": {"O1": -1.39, "O2": -1.12, "O3": -1.29}, "mean_basin_volumes_Å3": {"Fr": 37.2, "La": 17.4, "Nb": 9.3, "O": 14.6}}, "ground_state": {"method": "r²SCAN", "program": "our DFT code", "energy_above_hull_meV_per_atom": 10, "magnetic_order": "none"}, "run_times": {"this_property": ["Our DFT code, r²SCAN single point with Bader charges (11 atoms, 256 k-points): 21 s on 4 vCPUs (Intel Xeon)."]}}